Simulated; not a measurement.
{"series": "Pairs of an interstitial H with a defect on a site of Y in bixbyite Y2O3, at the charge -2", "what_changes": "the partner", "about": "These values are gathered from the members' own records, and the series may have further members that aren't given here. A pair of members is compared in the methods that have both. The methods disagree on it if two put it in opposite orders, each by more than any stated margin, and it's otherwise too close to tell if one is within that margin. Signs are counted likewise. A percentage is null where the mean size is within the margin. Agreement between methods doesn't show that they're right.", "quantities": [{"quantity": "the relaxation volume with the Fermi level tied to the valence band's edge, in Å³", "methods_and_checks": ["Plane-wave PAW DFT, from supercells' stresses, with each method on its own lattice. Against measurements, and as a share of their mean size, HSE06 missed the volumes of 12 dopants in Si, Ge, GaAs and diamond by 20% on average, the pressure shifts of 16 levels in Si, Ge, GaAs and InP by 19%, and the traceless dipoles of 6 defects in Si and diamond by 26%, with every clear sign right. Most of those levels' shifts are largely the band's own. No other host was checked, and so no oxide or nitride."], "members": [{"member": "Ge on a site of Y", "note": "In the search this pair lay above its separated parts at every Fermi level, so it isn't bound, and would last only while they can't move.", "HSE06": 11.0, "DD-r²SCAN": 10.7, "r²SCAN": 10.6}, {"member": "a vacancy of Y", "HSE06": 7.4, "DD-r²SCAN": 6.9, "r²SCAN": 6.6}], "agreement": {"margin": 0.7, "all methods": {"on_each_member's_sign": {"agree": 2, "disagree": 0}, "on_each_pair's_order": {"agree": 1, "disagree": 0}}, "DD-r²SCAN against HSE06": {"on_each_member's_sign": {"agree": 2, "disagree": 0}, "on_each_pair's_order": {"agree": 1, "disagree": 0}, "mean_difference": -0.4, "mean_absolute_difference_as_percent_of_the_mean_size": 4.3, "mean_absolute_difference_in_changes_between_members_as_percent_of_their_mean_size": 5.6}, "r²SCAN against HSE06": {"on_each_member's_sign": {"agree": 2, "disagree": 0}, "on_each_pair's_order": {"agree": 1, "disagree": 0}, "mean_difference": -0.6, "mean_absolute_difference_as_percent_of_the_mean_size": 6.5, "mean_absolute_difference_in_changes_between_members_as_percent_of_their_mean_size": 11.1}}}]}